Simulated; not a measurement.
{"material": "C2/c Bi₂Se₃O₁₀(11-1) on F-43m InAs(110)", "family": "junctions of semiconductors and insulators", "design": {"substrate": "InAs", "film": "Bi2Se3O10", "fit": 1}, "method": "One abrupt interface between two stoichiometric slabs in vacuum, at 0 K, with the film strained to the substrate. Indices are on the axes of each space group's standard setting. Each crystal was relaxed beforehand in r²SCAN+rVV10 in VASP. The learned potential PET-MAD ranked its faces and endings, and with D3 chose the arrangement, and but for magnetic metals and some other magnets set the film's thinning and inner displacements and each slab's far face, which DFT holds as they are. r²SCAN+rVV10 in our DFT code (PAW, 480 eV, dipole correction) relaxed up to 6 Å on each side of the interface, and the same atoms of each slab alone, for up to three pairs of endings. The values are those of the pair with the highest work of separation less the cost of its two cuts, which is the potential's less what the bare slabs gain in DFT. Band edges are those of the unstrained bulk crystals in HSE06, plus any spin–orbit shift, lined up by the atoms' potentials in each slab's middle, and followed to the interface along any field there. The spin–orbit shifts of InAs and Bi₂Se₃O₁₀ are HSE06's own, on that build. They're how far the whole zone's edges move, against the mean potential, when the coupling is turned on.", "check_against_measurements": {"summary": "The valence offsets were compared with published measurements on 103 pairs, whatever face was measured, and the conduction offsets on 40, many of them derived from measured gaps. They were 0.91 and 0.93 eV off (root mean square). Half of the valence offsets were within 0.38 eV, but 19 missed by over 1 eV, and the worst by 3.9 eV. Sorted afterwards, those with a face that is said to be made neutral by a partly filled plane, or with a warning of a field, did no better than predicting no change, and those with a gap of over 6 eV were about 1.2 eV off. The work and the dipole are unchecked. About a fifth of the library was added after this comparison: most of its magnets, ordered alloys and semimetals, every crystal of over 24 atoms, and those with Pr, Nd or a noble gas.", "properties": {"valence offset": {"bar": "missed, with a mean error in a change of 0.92 eV, against a bar of 0.35 and 1.76 for predicting no change", "least_change_taken_as_resolved": "0.95 eV"}, "conduction offset": {"bar": "missed, with a mean error in a change of 0.70 eV, against a bar of 0.35 and 1.42 for predicting no change", "least_change_taken_as_resolved": "0.95 eV"}}}, "known_limit": "Our DFT code often warns that a k-mesh, which is shifted off Γ, lacks the crystal's symmetry. For 107 bulk crystals with that warning, the HSE06 gaps were within 0.1 eV of VASP's. Its effect on the slabs is untested.", "warnings": ["Only those faces of Bi₂Se₃O₁₀ that have small cells were tried, so it may have one of lower energy.", "Nothing tests how far the two crystals would react in time, or whether this interface could be grown. Other faces, endings or oxygen contents can give very different values."], "caution": "Some of these results are doubtful; see the notes after them.", "substrate": {"formula": "InAs", "space_group": "F-43m", "lattice_lengths_A": [6.088, 6.088, 6.088], "face": "(110)", "cells_in_the_ending": 1, "outer_planes_before_relaxing": "InAs, InAs at 2.2 Å", "on_the_relaxed_bare_face": "each element's outermost atom lies at a depth of 0.0 Å for As and 0.7 Å for In", "hse06_gap_eV": 0.27, "r2scan_rvv10_gap_without_spin_orbit_coupling_eV": 0.12, "spin_orbit_coupling_included": true, "bare_ionisation_energy_eV": 5.11, "bare_electron_affinity_eV": 4.83}, "film": {"formula": "Bi2Se3O10", "space_group": "C2/c", "lattice_lengths_A": [15.754, 7.417, 8.029], "face": "(11-1)", "cells_in_the_ending": 1, "outer_planes_before_relaxing": "O, BiSeO at 1.4 Å, SeO₃ at 2.0 Å, O₃ at 2.4 Å", "on_the_relaxed_bare_face": "each element's outermost atom lies at a depth of 0.0 Å for O, 1.3 Å for Se and 1.4 Å for Bi", "note": "The lattice lengths are the unstrained crystal's, and the bare levels the strained film's.", "hse06_gap_eV": 4.45, "r2scan_rvv10_gap_without_spin_orbit_coupling_eV": 3.95, "spin_orbit_coupling_included": true, "bare_ionisation_energy_eV": 7.98, "bare_electron_affinity_eV": 3.53}, "fit": "2 cells of Bi₂Se₃O₁₀(11-1) on 6 of InAs(110), with [1-10] along [1-10], in 157.2 Å² and 372 atoms; the film is strained by +2.4% and −3.8% in the plane and +1.5% along its normal", "values": {"valence_offset_eV": -2.26, "conduction_offset_eV": 1.92, "work_of_separation_J_per_m2": 0.44, "shortest_distance_across_A": 1.77, "interface_dipole_eV": 0.62, "alignment": "straddling (type I), with the lower conduction edge in InAs and the higher valence edge in InAs"}, "standard_errors": {}, "definitions": {"valence_offset_eV": "The film's valence edge less the substrate's.", "conduction_offset_eV": "The film's conduction edge less the substrate's.", "work_of_separation_J_per_m2": "The energy to part the interface into two relaxed slabs, with the film still strained.", "shortest_distance_across_A": "The shortest distance between an atom of the substrate and one of the film.", "interface_dipole_eV": "How far joining raises the film's levels against the substrate's, from where a common vacuum level puts them."}, "search": ["the learned potential PET-MAD, with D3's dispersion, relaxed 32 placings of 2 pairs of endings, and has a work of separation of 0.36 J/m² for this one", "InAs ends, before relaxing and in one cell of its face, in InAs, InAs at 2.2 Å", "Bi₂Se₃O₁₀ ends, before relaxing and in one cell of its face, in O, BiSeO at 1.4 Å, SeO₃ at 2.0 Å, O₃ at 2.4 Å"], "other_endings": null, "bonding": "shortest distance across 1.77 Å (O–As, the film's atom first); contacts within 1.17 times their covalent radii and 0.7 Å of both atoms' shortest: O–As 0.6 per nm² at 1.77 Å, O–In 2.5 per nm² at 2.22–2.28 Å, Bi–As 1.3 per nm² at 2.85–3.08 Å", "structure": {"cell_A": [[-8.609, 0.0, 0.0], [-4.305, -18.263, 0.0], [0.0, 0.0, 60.48]], "symbols": "In As In As In As In As In As In As In As In As In As In As In As In As In As In As In As In As In As In As In As In As In As In As In As In As In As In As In As In As In As In As In As In As In As In As In As In As In As In As In As In As In As In As In As In As In As In As In As In As In As In As In As In As In As In As In As In As In As In As In As In As In As In As In As In As In As In As O O Bi Se O O O Se O O O Bi O Se O O Se O Bi O O O Se O O O O Se Bi O O Bi Se O O O O Se O O O Bi O Se O O Se O Bi O O O Se O O O O Se Bi O O Bi Se O O O O Se O O O Bi O Se O O Se O Bi O O O Se O O O O Se Bi O O Bi Se O O O O Se O O O Bi O Se O O Se O Bi O O O Se O O O Se Bi O O O O Bi Se O O O Se O O O Bi O Se O O Se O Bi O O O Se O O O O Se Bi O O Bi Se O O O O Se O O O Bi O Se O O Se O Bi O O O Se O O O O Se Bi O O Bi Se O O O O Se O O O Bi O Se O O Se O Bi O O O Se O O O O Se Bi O O Bi Se O O O O Se O O O Bi O Se O O Se O Bi O O O Se O O O Se Bi O O", "substrate_atoms": 132, "positions_from_the_learned_potential_A": [[-8.61, -11.74, 7.93], [-6.45, -10.45, 7.2], [-6.45, -9.14, 9.51], [-8.6, -7.62, 9.63], [-8.61, -12.15, 11.78], [-6.45, -10.62, 11.72], [-6.46, -9.13, 13.9], [-8.61, -7.61, 13.9], [-4.3, -6.09, 16.05], [-6.46, -10.65, 16.05], [-6.46, -9.13, 18.21], [-4.3, -7.61, 18.21], [-8.61, -12.18, 20.36], [-6.46, -10.65, 20.36], [-6.46, -9.13, 22.51], [-8.61, -7.61, 22.51], [-8.6, -12.08, 24.59], [-6.46, -10.57, 24.7], [-6.53, -9.11, 26.94], [-8.69, -7.6, 26.9], [-8.78, -11.72, 28.52], [-6.59, -10.52, 29.19], [-8.61, -5.65, 7.93], [-6.45, -4.37, 7.2], [-6.45, -3.05, 9.51], [-8.6, -1.53, 9.63], [-8.61, -6.07, 11.78], [-6.45, -4.53, 11.72], [-6.46, -3.04, 13.9], [-8.61, -1.52, 13.9], [-4.3, -0.0, 16.05], [-6.46, -4.57, 16.05], [-6.46, -3.04, 18.21], [-4.3, -1.52, 18.21], [-8.61, -6.09, 20.36], [-6.46, -4.57, 20.36], [-6.46, -3.04, 22.51], [-8.61, -1.52, 22.51], [-8.62, -6.12, 24.68], [-6.47, -4.55, 24.68], [-6.44, -3.12, 26.9], [-8.63, -1.64, 26.79], [-8.61, -5.53, 28.53], [-6.48, -4.22, 29.25], [-4.3, -11.74, 7.93], [-10.76, -10.45, 7.2], [-10.75, -9.14, 9.51], [-4.3, -7.62, 9.63], [-4.3, -12.15, 11.78], [-10.76, -10.62, 11.72], [-2.15, -9.13, 13.9], [-4.3, -7.61, 13.9], [-8.61, -6.09, 16.05], [-10.76, -10.65, 16.05], [-2.15, -9.13, 18.21], [-8.61, -7.61, 18.21], [-4.3, -12.18, 20.36], [-10.76, -10.65, 20.36], [-2.15, -9.13, 22.51], [-4.3, -7.61, 22.51], [-4.3, -12.08, 24.58], [-10.76, -10.56, 24.75], [-2.3, -9.09, 27.03], [-4.41, -7.56, 26.76], [-4.53, -11.9, 28.45], [-11.03, -10.64, 29.26], [-4.3, -5.65, 7.93], [-2.15, -4.37, 7.2], [-2.14, -3.05, 9.51], [-4.3, -1.53, 9.63], [-4.3, -6.07, 11.78], [-2.15, -4.53, 11.72], [-2.15, -3.04, 13.9], [-4.3, -1.52, 13.9], [-0.0, -0.0, 16.05], [-2.15, -4.57, 16.05], [-2.15, -3.04, 18.21], [-8.61, -1.52, 18.21], [-4.3, -6.09, 20.36], [-2.15, -4.57, 20.36], [-2.15, -3.04, 22.51], [-4.3, -1.52, 22.51], [-4.32, -6.07, 24.62], [-2.15, -4.57, 24.68], [-2.18, -3.21, 26.94], [-4.26, -1.61, 26.78], [-4.45, -5.79, 28.69], [-2.24, -4.4, 29.3], [-8.61, -17.83, 7.93], [-6.45, -16.54, 7.2], [-6.45, -15.23, 9.51], [-8.6, -13.71, 9.63], [-8.61, -18.24, 11.78], [-6.45, -16.71, 11.72], [-6.46, -15.22, 13.9], [-8.61, -13.7, 13.9], [-4.3, -12.18, 16.05], [-6.46, -16.74, 16.05], [-6.46, -15.22, 18.21], [-4.3, -13.7, 18.21], [-4.3, 0.0, 20.36], [-6.46, -16.74, 20.36], [-6.46, -15.22, 22.51], [-8.61, -13.7, 22.51], [-4.29, -0.03, 24.65], [-6.47, -16.77, 24.64], [-6.47, -15.24, 26.75], [-8.56, -13.63, 26.74], [-3.75, -0.02, 28.76], [-6.17, -16.51, 29.03], [-4.3, -17.83, 7.93], [-10.76, -16.54, 7.2], [-10.75, -15.23, 9.51], [-4.3, -13.71, 9.63], [-4.3, -18.24, 11.78], [-10.76, -16.71, 11.72], [-10.76, -15.22, 13.9], [-4.3, -13.7, 13.9], [-8.61, -12.18, 16.05], [-10.76, -16.74, 16.05], [-10.76, -15.22, 18.21], [-8.61, -13.7, 18.21], [0.0, 0.0, 20.36], [-10.76, -16.74, 20.36], [-10.76, -15.22, 22.51], [-4.3, -13.7, 22.51], [-0.03, -0.05, 24.67], [-10.77, -16.81, 24.61], [-10.7, -15.06, 26.54], [-4.33, -13.74, 26.66], [-12.72, -18.05, 28.58], [-10.37, -16.88, 28.44], [-9.26, -7.02, 53.28], [-5.33, -5.07, 52.09], [-5.3, -7.39, 51.76], [-10.07, -6.82, 51.91], [-9.61, -5.41, 51.12], [-4.72, -18.24, 51.18], [-3.1, -6.58, 52.15], [-6.74, -4.7, 51.21], [-1.04, -2.6, 51.24], [-9.9, -8.07, 50.84], [-6.88, -6.36, 50.63], [-2.69, -3.88, 50.74], [-3.63, -1.82, 50.54], [-8.75, -1.43, 50.33], [-6.1, -3.79, 49.93], [-4.57, -8.04, 49.84], [-4.66, -1.34, 49.3], [-1.13, -1.07, 48.98], [-8.42, -8.1, 49.04], [-4.38, -5.63, 48.8], [-1.8, -3.86, 48.73], [-3.74, -0.2, 48.44], [-4.4, -7.26, 48.31], [-8.01, -5.14, 48.46], [-4.35, -2.64, 48.16], [-1.63, -6.51, 48.15], [-7.15, -2.08, 47.91], [-9.54, -5.05, 47.9], [-5.83, -4.23, 47.73], [-6.03, -7.38, 47.7], [-8.49, -8.29, 46.67], [-2.34, -2.33, 46.5], [-7.26, -1.53, 46.36], [-9.63, -4.5, 46.36], [-6.53, -0.09, 46.08], [-3.91, -3.9, 45.97], [-8.81, -1.31, 45.88], [-10.04, -8.35, 45.87], [-4.46, -6.38, 45.78], [-6.57, -2.74, 45.49], [-3.65, -0.86, 45.44], [-6.25, -7.69, 45.38], [-7.06, -5.6, 45.25], [-3.54, -5.25, 44.9], [-9.53, -7.59, 44.44], [-2.01, -2.85, 44.36], [-8.0, -5.2, 43.89], [-4.48, -4.84, 43.54], [-5.3, -2.75, 43.41], [-1.44, -0.45, 43.36], [-4.99, -7.71, 43.29], [-7.09, -4.06, 43.02], [-1.5, -2.09, 42.92], [-4.89, -0.01, 42.92], [-7.64, -6.54, 42.83], [-7.17, -1.23, 42.71], [-1.91, -5.95, 42.43], [-10.74, -18.05, 42.42], [-9.21, -8.11, 42.3], [-3.05, -2.15, 42.12], [-5.4, -3.09, 41.16], [-5.71, -6.27, 40.99], [-2.02, -5.47, 40.86], [-4.38, -8.43, 40.85], [-1.29, -4.02, 40.57], [-7.27, -7.84, 40.46], [-3.57, -5.24, 40.37], [-6.95, -3.16, 40.37], [-1.37, -1.19, 40.28], [-9.93, -6.67, 39.98], [-7.01, -4.8, 39.93], [-3.15, -2.5, 39.88], [-3.97, -0.41, 39.74], [-0.45, -0.05, 39.4], [-6.44, -2.4, 38.93], [-5.38, -6.79, 38.85], [-4.91, -0.0, 38.39], [-5.69, -17.91, 38.04], [-8.66, -6.69, 37.9], [-4.81, -4.39, 37.85], [-1.9, -2.52, 37.79], [-10.46, -8.0, 37.51], [-4.87, -6.03, 37.42], [-8.25, -3.95, 37.41], [-4.55, -1.35, 37.32], [-1.92, -5.17, 37.2], [-7.43, -0.76, 36.93], [-1.19, -3.72, 36.92], [-6.12, -2.92, 36.79], [-6.42, -6.09, 36.61], [-8.84, -7.03, 35.59], [-2.7, -1.05, 35.58], [-7.54, -0.25, 35.36], [-1.35, -3.18, 35.36], [-4.72, -7.94, 35.07], [-4.15, -2.63, 35.08], [-0.44, -0.23, 34.73], [-1.86, -7.1, 34.97], [-4.68, -5.08, 34.84], [-6.58, -1.36, 34.53], [-8.33, -17.81, 34.49], [-6.51, -6.33, 34.35], [-7.43, -4.21, 34.41], [-3.84, -3.92, 33.95], [-1.64, -6.31, 33.45], [-2.66, -1.53, 33.15], [-8.47, -3.97, 33.08], [-4.99, -3.52, 32.74], [-5.92, -1.63, 32.42], [-7.9, -8.02, 32.81], [-4.87, -6.39, 32.45], [-7.78, -2.63, 32.21], [-2.19, -0.72, 31.76], [-2.89, -8.0, 31.47], [-7.91, -5.31, 32.17], [-11.97, -18.09, 30.83], [-4.52, -7.69, 31.53], [-9.39, -7.01, 31.57], [-3.7, -0.67, 30.87], [-5.06, -7.47, 29.99], [-7.1, -16.15, 53.28], [-11.79, -14.2, 52.09], [-11.76, -16.53, 51.76], [-7.92, -15.95, 51.91], [-7.46, -14.54, 51.12], [-6.88, -9.11, 51.18], [-9.55, -15.71, 52.15], [-4.59, -13.84, 51.21], [-7.5, -11.73, 51.24], [-7.75, -17.2, 50.84], [-4.72, -15.49, 50.63], [-9.15, -13.01, 50.74], [-10.09, -10.96, 50.54], [-6.6, -10.56, 50.33], [-3.95, -12.93, 49.93], [-11.02, -17.17, 49.84], [-2.5, -10.47, 49.3], [-7.59, -10.21, 48.98], [-6.27, -17.24, 49.04], [-10.84, -14.76, 48.8], [-8.26, -12.99, 48.73], [-10.19, -9.33, 48.44], [-10.86, -16.4, 48.31], [-5.86, -14.27, 48.46], [-10.81, -11.77, 48.16], [-8.09, -15.64, 48.15], [-5.0, -11.21, 47.91], [-7.39, -14.18, 47.9], [-3.68, -13.36, 47.73], [-12.49, -16.51, 47.7], [-6.34, -17.42, 46.67], [-8.8, -11.46, 46.5], [-5.11, -10.66, 46.36], [-7.48, -13.63, 46.36], [-4.38, -9.22, 46.08], [-10.36, -13.03, 45.97], [-6.66, -10.44, 45.88], [-7.89, -17.49, 45.87], [-10.92, -15.51, 45.78], [-4.41, -11.87, 45.49], [-10.1, -9.99, 45.44], [-4.09, -16.83, 45.38], [-4.91, -14.74, 45.25], [-10.0, -14.38, 44.9], [-7.38, -16.72, 44.44], [-8.47, -11.98, 44.36], [-5.85, -14.33, 43.89], [-10.94, -13.97, 43.54], [-3.14, -11.89, 43.41], [-7.9, -9.58, 43.36], [-11.44, -16.85, 43.29], [-4.94, -13.19, 43.02], [-7.96, -11.22, 42.92], [-2.74, -9.14, 42.92], [-5.49, -15.67, 42.83], [-5.01, -10.36, 42.71], [-8.37, -15.08, 42.43], [-4.28, -8.92, 42.42], [-7.06, -17.24, 42.3], [-9.51, -11.28, 42.12], [-3.25, -12.22, 41.16], [-12.16, -15.4, 40.99], [-8.48, -14.6, 40.86], [-10.84, -17.56, 40.85], [-7.74, -13.16, 40.57], [-5.12, -16.97, 40.46], [-10.02, -14.37, 40.37], [-4.8, -12.29, 40.37], [-7.83, -10.32, 40.28], [-7.78, -15.8, 39.98], [-4.86, -13.93, 39.93], [-9.61, -11.63, 39.88], [-10.43, -9.54, 39.74], [-6.91, -9.19, 39.4], [-4.29, -11.53, 38.93], [-11.83, -15.92, 38.85], [-2.76, -9.13, 38.39], [-7.84, -8.78, 38.04], [-6.51, -15.82, 37.9], [-11.26, -13.52, 37.85], [-8.35, -11.65, 37.79], [-8.3, -17.13, 37.51], [-11.32, -15.16, 37.42], [-6.1, -13.08, 37.41], [-11.01, -10.48, 37.32], [-8.38, -14.3, 37.2], [-5.28, -9.89, 36.93], [-7.65, -12.85, 36.92], [-3.96, -12.05, 36.79], [-4.26, -15.22, 36.61], [-6.65, -16.18, 35.66], [-9.12, -10.18, 35.59], [-5.37, -9.42, 35.35], [-7.75, -12.32, 35.36], [-11.22, -17.02, 35.12], [-10.64, -11.8, 35.0], [-6.92, -9.37, 34.84], [-8.29, -16.21, 35.04], [-11.14, -14.35, 34.68], [-4.53, -10.6, 34.51], [-10.54, -8.73, 34.51], [-4.44, -15.5, 34.42], [-5.18, -13.43, 34.08], [-10.16, -13.15, 33.98], [-7.94, -15.27, 33.64], [-8.97, -10.54, 33.34], [-6.08, -12.8, 32.78], [-10.99, -12.73, 32.57], [-3.26, -10.64, 32.54], [-6.38, -17.33, 32.31], [-3.74, -15.65, 32.04], [-4.92, -11.93, 31.87], [-7.95, -9.69, 32.25], [-10.01, -17.04, 32.29], [-6.2, -14.16, 31.7], [-5.11, -9.1, 32.14], [-11.3, -16.66, 31.36], [-7.65, -15.78, 31.56], [-9.1, -9.3, 31.07], [-10.68, -15.8, 30.0]], "relaxed_positions_A": [[-8.61, -11.74, 7.93], [-6.45, -10.45, 7.2], [-6.45, -9.14, 9.51], [-8.6, -7.62, 9.63], [-8.61, -12.15, 11.78], [-6.45, -10.62, 11.72], [-6.46, -9.13, 13.9], [-8.61, -7.61, 13.9], [-4.3, -6.09, 16.05], [-6.46, -10.65, 16.05], [-6.46, -9.13, 18.21], [-4.3, -7.61, 18.21], [-8.61, -12.18, 20.36], [-6.46, -10.65, 20.36], [-6.46, -9.13, 22.51], [-8.61, -7.61, 22.51], [-8.58, -12.08, 24.6], [-6.42, -10.6, 24.68], [-6.5, -9.14, 26.9], [-8.64, -7.58, 26.88], [-8.69, -11.94, 28.56], [-6.7, -10.43, 29.18], [-8.61, -5.65, 7.93], [-6.45, -4.37, 7.2], [-6.45, -3.05, 9.51], [-8.6, -1.53, 9.63], [-8.61, -6.07, 11.78], [-6.45, -4.53, 11.72], [-6.46, -3.04, 13.9], [-8.61, -1.52, 13.9], [-4.3, 0.0, 16.05], [-6.46, -4.57, 16.05], [-6.46, -3.04, 18.21], [-4.3, -1.52, 18.21], [-8.61, -6.09, 20.36], [-6.46, -4.57, 20.36], [-6.46, -3.04, 22.51], [-8.61, -1.52, 22.51], [-8.59, -6.11, 24.66], [-6.44, -4.58, 24.66], [-6.4, -3.11, 26.87], [-8.51, -1.53, 26.88], [-8.52, -5.52, 28.5], [-6.43, -4.18, 29.24], [-4.3, -11.74, 7.93], [-10.76, -10.45, 7.2], [-10.75, -9.14, 9.51], [-4.3, -7.62, 9.63], [-4.3, -12.15, 11.78], [-10.76, -10.62, 11.72], [-2.15, -9.13, 13.9], [-4.3, -7.61, 13.9], [-8.61, -6.09, 16.05], [-10.76, -10.65, 16.05], [-2.15, -9.13, 18.21], [-8.61, -7.61, 18.21], [-4.3, -12.18, 20.36], [-10.76, -10.65, 20.36], [-2.15, -9.13, 22.51], [-4.3, -7.61, 22.51], [-4.29, -12.16, 24.69], [-10.76, -10.59, 24.77], [-2.23, -9.07, 27.01], [-4.37, -7.58, 26.79], [-4.71, -12.05, 28.88], [-11.01, -10.83, 29.09], [-4.3, -5.65, 7.93], [-2.15, -4.37, 7.2], [-2.14, -3.05, 9.51], [-4.3, -1.53, 9.63], [-4.3, -6.07, 11.78], [-2.15, -4.53, 11.72], [-2.15, -3.04, 13.9], [-4.3, -1.52, 13.9], [0.0, 0.0, 16.05], [-2.15, -4.57, 16.05], [-2.15, -3.04, 18.21], [-8.61, -1.52, 18.21], [-4.3, -6.09, 20.36], [-2.15, -4.57, 20.36], [-2.15, -3.04, 22.51], [-4.3, -1.52, 22.51], [-4.27, -6.08, 24.64], [-2.1, -4.56, 24.68], [-2.03, -3.17, 26.94], [-4.18, -1.68, 26.71], [-4.41, -5.76, 28.69], [-2.17, -4.42, 29.3], [-8.61, -17.83, 7.93], [-6.45, -16.54, 7.2], [-6.45, -15.23, 9.51], [-8.6, -13.71, 9.63], [-8.61, -18.24, 11.78], [-6.45, -16.71, 11.72], [-6.46, -15.22, 13.9], [-8.61, -13.7, 13.9], [-4.3, -12.18, 16.05], [-6.46, -16.74, 16.05], [-6.46, -15.22, 18.21], [-4.3, -13.7, 18.21], [-4.3, 0.0, 20.36], [-6.46, -16.74, 20.36], [-6.46, -15.22, 22.51], [-8.61, -13.7, 22.51], [-4.28, -0.01, 24.66], [-6.45, -16.76, 24.64], [-6.42, -15.34, 26.84], [-8.51, -13.7, 26.68], [-3.67, -0.15, 28.73], [-6.1, -16.64, 29.09], [-4.3, -17.83, 7.93], [-10.76, -16.54, 7.2], [-10.75, -15.23, 9.51], [-4.3, -13.71, 9.63], [-4.3, -18.24, 11.78], [-10.76, -16.71, 11.72], [-10.76, -15.22, 13.9], [-4.3, -13.7, 13.9], [-8.61, -12.18, 16.05], [-10.76, -16.74, 16.05], [-10.76, -15.22, 18.21], [-8.61, -13.7, 18.21], [0.0, 0.0, 20.36], [-10.76, -16.74, 20.36], [-10.76, -15.22, 22.51], [-4.3, -13.7, 22.51], [-0.02, -0.05, 24.69], [-10.78, -16.8, 24.59], [-10.72, -15.07, 26.55], [-4.35, -13.72, 26.84], [-12.4, -17.97, 28.76], [-10.01, -16.68, 28.47], [-9.31, -6.9, 53.28], [-5.39, -4.94, 52.08], [-5.36, -7.27, 51.75], [-10.13, -6.7, 51.91], [-9.67, -5.29, 51.11], [-4.78, -18.12, 51.18], [-3.15, -6.45, 52.14], [-6.8, -4.58, 51.2], [-1.1, -2.47, 51.23], [-9.96, -7.95, 50.84], [-6.94, -6.24, 50.63], [-2.75, -3.76, 50.74], [-3.69, -1.7, 50.54], [-8.81, -1.31, 50.33], [-6.16, -3.67, 49.92], [-4.63, -7.92, 49.84], [-4.72, -1.22, 49.3], [-1.19, -0.95, 48.97], [-8.48, -7.98, 49.03], [-4.44, -5.51, 48.8], [-1.86, -3.74, 48.72], [-3.8, -0.07, 48.43], [-4.46, -7.14, 48.31], [-8.07, -5.02, 48.45], [-4.41, -2.52, 48.16], [-1.69, -6.38, 48.14], [-7.21, -1.95, 47.9], [-9.6, -4.93, 47.9], [-5.89, -4.11, 47.72], [-6.09, -7.26, 47.7], [-8.55, -8.17, 46.67], [-2.4, -2.21, 46.49], [-7.32, -1.41, 46.36], [-9.69, -4.37, 46.35], [-6.59, 0.03, 46.07], [-3.96, -3.78, 45.96], [-8.87, -1.18, 45.87], [-10.1, -8.23, 45.87], [-4.52, -6.26, 45.78], [-6.63, -2.61, 45.49], [-3.71, -0.74, 45.43], [-6.3, -7.57, 45.38], [-7.12, -5.48, 45.24], [-3.6, -5.13, 44.9], [-9.59, -7.47, 44.43], [-2.07, -2.73, 44.35], [-8.06, -5.07, 43.89], [-4.54, -4.72, 43.54], [-5.35, -2.63, 43.4], [-1.5, -0.33, 43.36], [-5.05, -7.59, 43.29], [-7.15, -3.94, 43.01], [-1.56, -1.97, 42.92], [-4.95, 0.11, 42.91], [-7.7, -6.42, 42.82], [-7.23, -1.11, 42.7], [-1.97, -5.83, 42.43], [-10.8, -17.93, 42.42], [-9.27, -7.99, 42.3], [-3.11, -2.03, 42.12], [-5.46, -2.97, 41.16], [-5.77, -6.14, 40.99], [-2.08, -5.35, 40.85], [-4.44, -8.31, 40.84], [-1.35, -3.9, 40.56], [-7.33, -7.72, 40.46], [-3.63, -5.12, 40.36], [-7.01, -3.04, 40.36], [-1.43, -1.06, 40.27], [-9.99, -6.55, 39.98], [-7.07, -4.67, 39.92], [-3.21, -2.38, 39.87], [-4.03, -0.29, 39.73], [-0.51, 0.07, 39.39], [-6.5, -2.27, 38.93], [-5.44, -6.66, 38.85], [-4.97, 0.12, 38.38], [-5.75, -17.79, 38.03], [-8.72, -6.57, 37.9], [-4.87, -4.27, 37.85], [-1.95, -2.4, 37.78], [-10.51, -7.87, 37.5], [-4.92, -5.9, 37.41], [-8.31, -3.82, 37.4], [-4.61, -1.22, 37.31], [-1.98, -5.05, 37.2], [-7.49, -0.63, 36.92], [-1.25, -3.6, 36.91], [-6.18, -2.8, 36.79], [-6.48, -5.97, 36.61], [-8.91, -6.84, 35.6], [-2.8, -0.93, 35.46], [-7.63, -0.08, 35.38], [-1.39, -3.09, 35.35], [-4.76, -7.86, 35.07], [-4.26, -2.56, 35.08], [-0.57, -0.0, 34.83], [-1.92, -6.99, 34.97], [-4.69, -5.05, 34.8], [-6.76, -1.21, 34.5], [-8.45, -17.7, 34.52], [-6.49, -6.26, 34.34], [-7.41, -4.11, 34.39], [-3.92, -3.82, 33.9], [-1.72, -6.18, 33.44], [-2.74, -1.52, 33.2], [-8.44, -3.84, 33.07], [-5.06, -3.44, 32.72], [-5.94, -1.4, 32.4], [-7.92, -7.95, 32.72], [-4.92, -6.45, 32.45], [-7.74, -2.56, 32.15], [-2.28, -0.72, 31.76], [-2.96, -7.89, 31.25], [-7.96, -5.23, 32.16], [-11.68, -18.31, 30.86], [-4.6, -7.7, 31.46], [-9.45, -6.86, 31.61], [-3.74, -0.93, 30.8], [-5.23, -7.39, 29.96], [-7.16, -16.03, 53.28], [-11.85, -14.07, 52.08], [-11.82, -16.4, 51.75], [-7.97, -15.83, 51.91], [-7.51, -14.42, 51.11], [-6.94, -8.99, 51.18], [-9.61, -15.58, 52.14], [-4.65, -13.71, 51.2], [-7.55, -11.61, 51.23], [-7.81, -17.08, 50.84], [-4.78, -15.37, 50.63], [-9.21, -12.89, 50.74], [-10.15, -10.83, 50.54], [-6.66, -10.44, 50.33], [-4.0, -12.8, 49.92], [-11.08, -17.05, 49.84], [-2.56, -10.35, 49.3], [-7.64, -10.08, 48.97], [-6.33, -17.11, 49.03], [-10.9, -14.64, 48.8], [-8.31, -12.87, 48.72], [-10.25, -9.21, 48.43], [-10.92, -16.27, 48.31], [-5.92, -14.15, 48.45], [-10.87, -11.65, 48.16], [-8.15, -15.51, 48.14], [-5.06, -11.08, 47.9], [-7.45, -14.06, 47.9], [-3.73, -13.24, 47.72], [-12.55, -16.39, 47.7], [-6.4, -17.3, 46.67], [-8.86, -11.34, 46.49], [-5.17, -10.54, 46.36], [-7.53, -13.5, 46.35], [-4.44, -9.1, 46.07], [-10.42, -12.91, 45.96], [-6.72, -10.32, 45.87], [-7.95, -17.36, 45.87], [-10.97, -15.39, 45.78], [-4.47, -11.75, 45.49], [-10.16, -9.87, 45.43], [-4.15, -16.7, 45.38], [-4.97, -14.61, 45.24], [-10.06, -14.26, 44.9], [-7.44, -16.6, 44.43], [-8.53, -11.86, 44.35], [-5.91, -14.21, 43.89], [-10.99, -13.85, 43.54], [-3.2, -11.76, 43.4], [-7.96, -9.46, 43.36], [-11.5, -16.72, 43.29], [-5.0, -13.07, 43.01], [-8.02, -11.1, 42.92], [-2.79, -9.02, 42.91], [-5.55, -15.55, 42.82], [-5.07, -10.24, 42.7], [-8.43, -14.96, 42.43], [-4.34, -8.8, 42.42], [-7.11, -17.12, 42.3], [-9.57, -11.16, 42.12], [-3.3, -12.1, 41.16], [-12.22, -15.28, 40.99], [-8.54, -14.48, 40.85], [-10.9, -17.44, 40.84], [-7.8, -13.03, 40.56], [-5.18, -16.85, 40.46], [-10.08, -14.25, 40.36], [-4.86, -12.17, 40.36], [-7.88, -10.2, 40.27], [-7.84, -15.68, 39.98], [-4.92, -13.81, 39.92], [-9.67, -11.51, 39.87], [-10.49, -9.42, 39.73], [-6.97, -9.06, 39.39], [-4.35, -11.41, 38.93], [-11.89, -15.8, 38.85], [-2.82, -9.01, 38.38], [-7.9, -8.66, 38.03], [-6.57, -15.7, 37.9], [-11.32, -13.4, 37.85], [-8.41, -11.53, 37.78], [-8.36, -17.0, 37.5], [-11.38, -15.04, 37.41], [-6.16, -12.95, 37.4], [-11.06, -10.36, 37.31], [-8.44, -14.18, 37.2], [-5.34, -9.77, 36.92], [-7.71, -12.73, 36.91], [-4.02, -11.93, 36.79], [-4.32, -15.1, 36.61], [-6.75, -16.04, 35.68], [-9.16, -10.08, 35.56], [-5.41, -9.36, 35.32], [-7.76, -12.19, 35.36], [-11.3, -16.85, 35.2], [-10.64, -11.73, 35.04], [-6.99, -9.18, 34.86], [-8.37, -16.06, 34.96], [-11.3, -14.18, 34.57], [-4.64, -10.55, 34.5], [-10.5, -8.6, 34.45], [-4.57, -15.4, 34.33], [-5.18, -13.45, 33.36], [-10.16, -13.06, 34.0], [-7.92, -15.2, 33.57], [-8.92, -10.5, 33.37], [-5.92, -12.52, 32.18], [-10.72, -12.62, 32.46], [-2.87, -10.58, 31.89], [-6.73, -17.37, 32.22], [-3.88, -16.61, 32.61], [-4.53, -12.1, 31.15], [-7.99, -9.63, 32.23], [-9.91, -16.9, 32.15], [-6.69, -13.6, 31.12], [-5.09, -9.17, 32.0], [-11.39, -16.63, 31.35], [-7.96, -15.69, 31.34], [-9.28, -9.35, 31.15], [-9.59, -15.48, 29.71]], "largest_force_eV_per_A": 0.053}, "notes_on_the_results": {"warnings": ["The joined cell has rearranged, moving an atom of O in Bi₂Se₃O₁₀ by 1.7 Å, and another search could end elsewhere.", "The crystals have begun to react or mix, and the values include that. These atoms have lost at least half of their shortest bonds to their own crystal, and are bonded to the other: 1 O of Bi₂Se₃O₁₀ (from Se to As).", "Alone, the slab of Bi₂Se₃O₁₀ has rearranged, moving an atom of O by 1.2 Å. Its bare levels are that slab's, and the work is measured against it.", "The comparison with measurements had no search of the whole zone, and took every spin–orbit shift from r²SCAN, so it doesn't test how the edges of InAs and Bi₂Se₃O₁₀ are found here."], "why_null": "Values of other_endings that aren't known to be sound are left out."}, "run_times": ["structure search with the learned potential PET-MAD and D3 (372 atoms): 2,018 s on 16 vCPUs (AMD EPYC).", "r²SCAN+rVV10 potentials and edges of a bulk crystal in our DFT code, 2 runs (2 to 30 atoms): 4 to 12 s each on 16 vCPUs (AMD EPYC).", "HSE06 band edges of a bulk crystal in our DFT code (2 atoms): 6 s on 16 vCPUs (AMD EPYC).", "HSE06 band edges of a bulk crystal in our DFT code (30 atoms): 10 s on 60 vCPUs (AMD EPYC).", "r²SCAN+rVV10 relaxation of a slab in our DFT code, 5 runs (372 atoms): 954 to 3,847 s each on 60 vCPUs (AMD EPYC, Intel Xeon).", "r²SCAN+rVV10 single point of a slab in our DFT code, 2 runs (372 atoms): 658 to 1,674 s each on 60 vCPUs (AMD EPYC, Intel Xeon).", "r²SCAN+rVV10 relaxation of a slab in our DFT code, 3 runs (132 to 240 atoms): 224 to 434 s each on 16 vCPUs (AMD EPYC).", "r²SCAN+rVV10 single point of a slab in our DFT code, 3 runs (132 to 240 atoms): 116 to 529 s each on 16 vCPUs (AMD EPYC, Intel Xeon).", "HSE06 band edges of InAs, at listed points and over the zone, in our DFT code (2 atoms): 9 s on 16 vCPUs (AMD EPYC).", "HSE06 band edges of InAs over the zone, without and with spin–orbit coupling, each started from r²SCAN, in our DFT code (2 atoms): 99 s on 16 vCPUs (Intel Xeon).", "HSE06 band edges of Bi₂Se₃O₁₀, at listed points and over the zone, in our DFT code (30 atoms): 31 s on 16 vCPUs (Intel Xeon).", "HSE06 band edges of Bi₂Se₃O₁₀ over the zone, without and with spin–orbit coupling, each started from r²SCAN, in our DFT code (30 atoms): 659 s on 16 vCPUs (Intel Xeon)."]}